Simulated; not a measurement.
{"series": "The size of Au on a site of Si in crystals with a gap, at the charge -1", "what_changes": "the host", "about": "These values are gathered from the members' own records, and the series may have further members that aren't given here. A pair of members is compared in the methods that have both. The methods disagree on it if two put it in opposite orders, each by more than any stated margin, and it's otherwise too close to tell if one is within that margin. Signs are counted likewise. A percentage is null where the mean size is within the margin. Agreement between methods doesn't show that they're right.", "quantities": [{"quantity": "the relaxation volume with the Fermi level tied to the valence band's edge, in Å³", "methods_and_checks": ["Plane-wave PAW DFT, from supercells' stresses, with each method on its own lattice. Against measurements, and as a share of their mean size, HSE06 missed the volumes of 12 dopants in Si, Ge, GaAs and diamond by 20% on average, the pressure shifts of 16 levels in Si, Ge, GaAs and InP by 19%, and the traceless dipoles of 6 defects in Si and diamond by 26%, with every clear sign right. Most of those levels' shifts are largely the band's own. No other host was checked, and so no oxide or nitride."], "members": [{"member": "3C-SiC", "HSE06": 9.2, "DD-r²SCAN": 9.4, "r²SCAN": 9.3}, {"member": "4H-SiC", "HSE06": 9.3, "DD-r²SCAN": 9.5, "r²SCAN": 9.5}, {"member": "SiGe ordered as zinc blende", "HSE06": 5.1, "DD-r²SCAN": 5.0, "r²SCAN": 5.1}, {"member": "silicon", "HSE06": 2.1, "DD-r²SCAN": 2.0, "r²SCAN": 2.1}, {"member": "α-quartz", "note": "This volume probably depends on the supercell."}, {"member": "β-Si3N4", "HSE06": 10.6, "DD-r²SCAN": 10.6, "r²SCAN": 11.2}]}]}